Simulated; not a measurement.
{"subject": "Diffusion of Mo in place of Si, with one Si vacancy, along the Σ11 (113)[1-10] symmetric tilt boundary of NiSi2 (fluorite)", "series": ["Vacancies, alone or with a guest, diffusing along the Σ11 (113)[1-10] symmetric tilt boundary of NiSi2 (fluorite), in which the moving element changes", "Diffusion of Mo in place of Si, with one Si vacancy, along grain boundaries of NiSi2 (fluorite), in which the boundary changes"], "method": "Plane-wave PAW r²SCAN, at a cutoff of 480 eV, with no spin–orbit coupling, zero-point energy, tunnelling or entropy. The periodic cell has 126 sites and one defect, 8.5 Å from its images. Its size is fixed, as are the atoms at its second boundary, 11.7 Å away. The perfect crystal's cell has 96 sites, and meshes that are about as dense. A learned potential proposed the defect's forms and the hops between them, some of several atoms at once, within about 4.5 Å of the boundary. An optimiser of ours then relaxed on r²SCAN's forces the forms that might be lowest, and the forms and saddles of the lowest routes, aiming at 0.03 eV/Å, on 5 k-points and with a Gaussian smearing of 0.25 eV. Those runs had no spin. It passed by those of the host's hops that the potential, corrected by the case's DFT results, put about 0.3 eV or more under their route's top. Hops in which atoms pass from site to site in a ring round the cell, or that take an antisite about half its width from the rest of the defect, were left out. Each relaxed hop was traced from end to end, in steps that move no atom by more than about 1 Å, so a short one may have no points but its ends and its top. No frequencies were calculated. Each energy is a single point on 35 k-points, with a search for lower electronic states, extrapolated from a smearing of 0.15 eV. There the program solves a few k-points and interpolates to the rest, and the search's trials take a coarser mesh. The other methods are such single points on r²SCAN's deciding structures, on 35 k-points, scaled to their own volume of NiSi2: PBEsol (360 eV, lengths × 1.0007) and RPBE (360 eV, lengths × 1.0174). Lengths, charges and moments are r²SCAN's. A route is a chain of hops that carries Mo on without end, at least partly along the named direction, and its migration barrier is its highest point over that defect's lowest form. A guest and its vacancy or extra atom travel together, within about half the cell's width, so routes on which they part are left out. Of the host's atoms only Si was sent from site to site, so forms and routes with antisites weren't sought, though any that turned up count. They could raise or lower the barrier. Each migration barrier counts from the lowest state in its own cell, so where the boundary binds the mover it can have a higher one than the crystal and still carry more.", "known_errors": "In random cases without a gap, a second search, twice as hard and on another potential, changed the easiest direction's value by 0.03 eV on average (2% of the mean value), and by over 0.1 eV in 4 of 32, and the other direction's by 0.02 eV on average (1% of the mean value), and by over 0.1 eV in 3 of 32. In tests, mostly of metals' grain boundaries, a new search in a cell of about twice the area changed the easiest direction's value by 0.15 eV on average (8% of the mean value), and by over 0.1 eV in 7 of 12, and the other direction's by 0.13 eV on average (6% of the mean value), and by over 0.1 eV in 3 of 11. One ordered boundary or interface at 0 K isn't a real one, which is more disordered and has many routes. ", "lab_check": "Too few measurements could be compared to pass or fail our migration barriers in conducting compounds. The mean error of r²SCAN was 1.56 eV for 3 loosely measured activation energies of guests in films of TiN (205% of their size, with all of ours too high). Such measurements disagree widely, and a film may have open gaps between its grains.", "clean_boundary": {"method": "r²SCAN", "crystal": "fluorite", "sigma": 11, "disorientation_deg": 50.48, "energy_J_m2": 0.734, "excess_volume_A": 0.31, "work_of_separation_J_m2": 2.15, "roomiest_hole_radius_A": 2.31, "roomiest_hole_radius_in_the_bulk_A": 2.33, "repeat_in_coincidence_cells": 1, "found_by": "A search of 2,707 trials on interatomic potentials, ranked by the learned PET-MAD, varied the grains' slide, the boundary's number of atoms and its repeat, at the crystal's composition. r²SCAN relaxed the lowest candidates, and this is the lowest of those that ended soundly, or the simplest that ties with it.", "parted_faces": "That work of separation is to the faces that its cut leaves. "}, "doubts": ["Some of these results are doubtful; see the notes after them."], "in_the_perfect_crystal": [{"defect": "Mo in place of Si, with one Si vacancy", "searched": {"PET-MAD": {"starts": 109, "forms": 14, "paths": 57}, "r²SCAN": {"forms": 3, "paths": 1}}, "forms": [{"form": "A", "Mo": {"neighbours_A": {"Si": [2.44, 2.44, 2.44, 2.44, 2.44, 2.44], "Ni": [2.77, 2.77, 2.78, 2.78, 2.78, 2.78]}, "next_atom_beyond_those_A": 4.39, "Voronoi_volume_A3": 13.4, "from_the_nearest_Si_site_A": 2.33, "Bader_charge_e": 0.33, "moment_muB": 0.6}, "emptiest_Si_site_before_it_was_emptied": {"neighbours_A": {"Ni": [2.33, 2.33, 2.33, 2.33], "Si": [2.69, 2.69, 2.69, 2.69, 2.69, 2.69]}, "next_atom_beyond_those_A": 3.81, "Voronoi_volume_A3": 14.0}, "nearest_atom_to_that_site_now_A": 2.33, "Mo_to_that_A": 2.33, "over_the_lowest_form_eV": {"r²SCAN": 0.0}}, {"form": "B", "Mo": {"neighbours_A": {"Si": [2.39, 2.39, 2.43, 2.43, 2.45, 2.45], "Ni": [2.72, 2.8, 2.81, 2.81, 2.81, 2.81]}, "next_atom_beyond_those_A": 4.41, "Voronoi_volume_A3": 13.3, "from_the_nearest_Si_site_A": 2.3, "Bader_charge_e": 0.25}, "emptiest_Si_site_before_it_was_emptied": {"neighbours_A": {"Ni": [2.33, 2.33, 2.33, 2.33], "Si": [2.69, 2.69, 2.69, 2.69, 2.69, 2.69]}, "next_atom_beyond_those_A": 3.81, "Voronoi_volume_A3": 14.0}, "nearest_atom_to_that_site_now_A": 2.36, "Mo_to_that_A": 2.36, "over_the_lowest_form_eV": {"r²SCAN": 0.12}}, {"form": "C", "Mo": {"neighbours_A": {"Ni": [2.41, 2.41, 2.49, 2.5], "Si": [2.67, 2.68, 2.68, 2.68, 2.7]}, "next_atom_beyond_those_A": 3.69, "Voronoi_volume_A3": 16.0, "from_the_nearest_Si_site_A": 0.08, "Bader_charge_e": 0.67}, "emptiest_Si_site_before_it_was_emptied": {"neighbours_A": {"Ni": [2.33, 2.33, 2.33, 2.33], "Si": [2.69, 2.69, 2.69, 2.69, 2.69, 2.69]}, "next_atom_beyond_those_A": 3.81, "Voronoi_volume_A3": 14.0}, "nearest_atom_to_that_site_now_A": 2.44, "Mo_to_that_A": 2.61, "over_the_lowest_form_eV": {"r²SCAN": 1.45}}], "main_hops": [{"hop": 1, "between_forms": ["C", "C"], "atoms_that_move_A": [["Mo", 2.53]], "Mo_at_the_top": {"neighbours_A": {"Ni": [2.33, 2.33]}, "next_atom_beyond_those_A": 2.91, "Voronoi_volume_A3": 17.6, "Bader_charge_e": 0.79}, "top_over_its_two_ends_eV": {"r²SCAN": [0.99, 0.99]}, "top_over_the_lowest_form_eV": {"r²SCAN": 2.43}}], "lowest_route_in_any_direction": {"hops_in_a_repeat": 6, "repeat_A": 3.8, "highest_hop": 1, "migration_barrier_eV": {"r²SCAN": 2.43, "PBEsol": 2.25, "RPBE": 2.34}}}], "at_the_boundary": [{"defect": "Mo in place of Si, with one Si vacancy", "searched": {"PET-MAD": {"starts": 538, "forms": 288, "paths": 729}, "r²SCAN": {"forms": 29, "paths": 19, "further_tops_looked_at": 32}}, "forms": [{"form": "A", "Mo": {"height_A": 0.0, "neighbours_A": {"Ni": [2.49, 2.63, 2.64, 2.84, 2.84], "Si": [2.67, 2.76, 2.76, 2.84, 2.89, 2.89, 3.21, 3.21]}, "next_atom_beyond_those_A": 3.98, "Voronoi_volume_A3": 16.9, "from_the_nearest_Si_site_A": 0.48, "Bader_charge_e": 0.76, "moment_muB": 0.79}, "emptiest_Si_site_before_it_was_emptied": {"height_A": 0.0, "neighbours_A": {"Ni": [2.37, 2.37, 2.4], "Si": [2.4, 2.45, 2.66, 2.66]}, "next_atom_beyond_those_A": 3.23, "Voronoi_volume_A3": 14.8}, "nearest_atom_to_that_site_now_A": 1.56, "Mo_to_that_A": 4.29, "host_atoms_well_off_their_sites": 3, "over_the_lowest_form_eV": {"r²SCAN": 0.0}}, {"form": "B", "Mo": {"height_A": 0.93, "neighbours_A": {"Si": [2.33, 2.52, 2.52, 2.65, 2.74, 2.92], "Ni": [2.9, 2.91, 3.0]}, "next_atom_beyond_those_A": 3.24, "Voronoi_volume_A3": 16.7, "from_the_nearest_Si_site_A": 1.32, "Bader_charge_e": 0.37}, "emptiest_Si_site_before_it_was_emptied": {"height_A": 0.0, "neighbours_A": {"Ni": [2.37, 2.37, 2.4], "Si": [2.4, 2.45, 2.66, 2.66]}, "next_atom_beyond_those_A": 3.23, "Voronoi_volume_A3": 14.8}, "nearest_atom_to_that_site_now_A": 1.71, "Mo_to_that_A": 5.13, "host_atoms_well_off_their_sites": 3, "over_the_lowest_form_eV": {"r²SCAN": 1.27}}, {"form": "C", "Mo": {"height_A": 2.47, "neighbours_A": {"Si": [2.44, 2.45, 2.46, 2.47, 2.49, 2.5, 2.75], "Ni": [2.72, 2.74, 2.75, 2.8, 2.83, 2.86]}, "next_atom_beyond_those_A": 4.19, "Voronoi_volume_A3": 12.9, "from_the_nearest_Si_site_A": 2.27, "Bader_charge_e": 0.3}, "emptiest_Si_site_before_it_was_emptied": {"height_A": 1.33, "neighbours_A": {"Ni": [2.34, 2.35, 2.38, 2.41], "Si": [2.6, 2.66, 2.66, 2.74, 2.76]}, "next_atom_beyond_those_A": 3.23, "Voronoi_volume_A3": 14.8}, "nearest_atom_to_that_site_now_A": 2.27, "Mo_to_that_A": 2.27, "host_atoms_well_off_their_sites": 1, "over_the_lowest_form_eV": {"r²SCAN": 1.35}}, {"form": "D", "Mo": {"height_A": 0.76, "neighbours_A": {"Ni": [2.38, 2.69, 2.69, 2.93], "Si": [2.39, 2.44, 2.6, 2.61]}, "next_atom_beyond_those_A": 3.1, "Voronoi_volume_A3": 16.0, "from_the_nearest_Si_site_A": 1.03, "Bader_charge_e": 0.54}, "emptiest_Si_site_before_it_was_emptied": {"height_A": 0.0, "neighbours_A": {"Ni": [2.37, 2.37, 2.4], "Si": [2.4, 2.45, 2.66, 2.66]}, "next_atom_beyond_those_A": 3.23, "Voronoi_volume_A3": 14.8}, "nearest_atom_to_that_site_now_A": 1.63, "Mo_to_that_A": 5.26, "host_atoms_well_off_their_sites": 2, "over_the_lowest_form_eV": {"r²SCAN": 1.39}}, {"form": "E", "Mo": {"height_A": 1.15, "neighbours_A": {"Ni": [2.39, 2.47, 2.5, 2.53], "Si": [2.5, 2.56, 2.72, 2.73, 2.8, 2.82]}, "next_atom_beyond_those_A": 3.72, "Voronoi_volume_A3": 14.9, "from_the_nearest_Si_site_A": 0.21, "Bader_charge_e": 0.63}, "emptiest_Si_site_before_it_was_emptied": {"height_A": 0.0, "neighbours_A": {"Ni": [2.29, 2.29, 2.5], "Si": [2.4, 2.45, 2.54, 2.54]}, "next_atom_beyond_those_A": 3.35, "Voronoi_volume_A3": 15.3}, "nearest_atom_to_that_site_now_A": 2.13, "Mo_to_that_A": 3.41, "over_the_lowest_form_eV": {"r²SCAN": 1.41}}, {"form": "F", "Mo": {"height_A": 1.19, "neighbours_A": {"Ni": [2.37, 2.4, 2.44, 2.5], "Si": [2.56, 2.73, 2.75, 2.81, 2.82]}, "next_atom_beyond_those_A": 3.21, "Voronoi_volume_A3": 15.2, "from_the_nearest_Si_site_A": 0.22, "Bader_charge_e": 0.74}, "emptiest_Si_site_before_it_was_emptied": {"height_A": 0.0, "neighbours_A": {"Ni": [2.37, 2.37, 2.4], "Si": [2.4, 2.45, 2.66, 2.66]}, "next_atom_beyond_those_A": 3.23, "Voronoi_volume_A3": 14.8}, "nearest_atom_to_that_site_now_A": 1.74, "Mo_to_that_A": 4.82, "host_atoms_well_off_their_sites": 2, "over_the_lowest_form_eV": {"r²SCAN": 1.6}}, {"form": "G", "Mo": {"height_A": 0.91, "neighbours_A": {"Si": [2.46, 2.46, 2.46, 2.5, 2.5, 3.11], "Ni": [2.76, 2.79, 2.79, 2.83, 2.83]}, "next_atom_beyond_those_A": 3.66, "Voronoi_volume_A3": 16.5, "from_the_nearest_Si_site_A": 1.7, "Bader_charge_e": 0.44, "moment_muB": 0.83}, "emptiest_Si_site_before_it_was_emptied": {"height_A": 1.33, "neighbours_A": {"Ni": [2.34, 2.35, 2.38, 2.41], "Si": [2.6, 2.66, 2.66, 2.74, 2.76]}, "next_atom_beyond_those_A": 3.23, "Voronoi_volume_A3": 14.8}, "nearest_atom_to_that_site_now_A": 2.38, "Mo_to_that_A": 2.45, "host_atoms_well_off_their_sites": 3, "over_the_lowest_form_eV": {"r²SCAN": 1.72}}], "main_hops": [{"hop": 1, "between_forms": ["one that isn't listed", "one that isn't listed"], "atoms_that_move_A": [["Si", 1.9]], "Si_at_the_top": {"height_A": 0.02, "neighbours_A": {"Ni": [2.21, 2.22], "Si": [2.43, 2.67]}, "next_atom_beyond_those_A": 2.98, "Voronoi_volume_A3": 17.2, "Bader_charge_e": 0.54}, "top_over_the_lowest_form_eV": {"r²SCAN": 2.12}}, {"hop": 2, "between_forms": ["C", "E"], "atoms_that_move_A": [["Mo", 2.34]], "Mo_at_the_top": {"height_A": 1.5, "neighbours_A": {"Ni": [2.42, 2.59, 2.85, 2.9], "Si": [2.46, 2.57, 2.69, 2.69, 2.77, 2.78, 2.89]}, "next_atom_beyond_those_A": 3.38, "Voronoi_volume_A3": 15.2, "Bader_charge_e": 0.57, "moment_muB": 0.55}, "top_over_its_two_ends_eV": {"r²SCAN": [0.8, 0.74]}, "top_over_the_lowest_form_eV": {"r²SCAN": 2.15}}, {"hop": 3, "between_forms": ["B", "one that isn't listed"], "atoms_that_move_A": [["Ni", 2.21], ["Si", 0.92]], "Ni_at_the_top": {"height_A": 1.24, "neighbours_A": {"Si": [2.15, 2.19, 2.23, 2.55], "Ni": [2.51], "Mo": [2.55]}, "next_atom_beyond_those_A": 3.14, "Voronoi_volume_A3": 14.8, "Bader_charge_e": -0.6}, "top_over_the_lowest_form_eV": {"r²SCAN": 2.16}}, {"hop": 4, "between_forms": ["D", "B"], "atoms_that_move_A": [["Ni", 2.44]], "Ni_at_the_top": {"height_A": 1.69, "neighbours_A": {"Si": [2.07, 2.25, 2.25, 2.31, 2.64], "Mo": [2.51], "Ni": [2.69]}, "next_atom_beyond_those_A": 2.86, "Voronoi_volume_A3": 13.4, "Bader_charge_e": -0.72}, "top_over_its_two_ends_eV": {"r²SCAN": [0.82, 0.94]}, "top_over_the_lowest_form_eV": {"r²SCAN": 2.21}}, {"hop": 5, "between_forms": ["F", "G"], "atoms_that_move_A": [["Mo", 2.53], ["Si", 1.08], ["Si", 0.99], ["Si", 0.92]], "Mo_at_the_top": {"height_A": 0.85, "neighbours_A": {"Si": [2.42, 2.49, 2.5, 2.52, 2.52, 2.57], "Ni": [2.62, 2.64, 2.65]}, "next_atom_beyond_those_A": 3.3, "Voronoi_volume_A3": 14.4, "Bader_charge_e": 0.34}, "top_over_its_two_ends_eV": {"r²SCAN": [1.19, 1.06]}, "top_over_the_lowest_form_eV": {"r²SCAN": 2.79}}], "lowest_route_along_[1-10]": {"hops_in_a_repeat": 17, "repeat_A": {"[1-10]": 3.81, "[33-2]": 0.0}, "highest_hop": 4, "migration_barrier_eV": {"r²SCAN": 2.21, "PBEsol": 2.04, "RPBE": 1.72}}, "lowest_route_along_[33-2]": {"hops_in_a_repeat": 21, "repeat_A": {"[1-10]": 1.9, "[33-2]": 6.32}, "highest_hop": 5, "migration_barrier_eV": {"r²SCAN": 2.79, "PBEsol": 2.58, "RPBE": 2.12}}}], "result": {"in the perfect crystal": {"migration_barrier_eV": {"r²SCAN": 2.43, "PBEsol": 2.25, "RPBE": 2.34}}, "along [1-10]": {"migration_barrier_eV": {"r²SCAN": 2.21, "PBEsol": 2.04, "RPBE": 1.72}}, "along [33-2]": {"migration_barrier_eV": {"r²SCAN": 2.79, "PBEsol": 2.58, "RPBE": 2.12}}, "segregation_energy_eV_negative_if_bound": {"r²SCAN": -0.37, "PBEsol": -0.51, "RPBE": -0.38}, "easiest_top_over_the_lowest_state_in_the_perfect_crystal_eV": {"r²SCAN": 1.84, "PBEsol": 1.53, "RPBE": 1.34}, "easiest_direction_less_the_perfect_crystal_eV": {"r²SCAN": -0.22, "PBEsol": -0.21, "RPBE": -0.62}, "agreement": "The methods agree on the sign. In r²SCAN, PBEsol and RPBE the migration barrier is lower along the boundary. They span 0.41 eV, or 66% of the largest.", "with_the_segregation_energy_counted": {"about": "That difference plus the segregation energy is the change in the activation energy of the flux that this defect carries, while it's dilute and in equilibrium with the perfect crystal. A strongly bound one soon fills its sites, and then gains less. Another defect may carry more.", "easiest_direction_less_the_perfect_crystal_eV": {"r²SCAN": -0.6, "PBEsol": -0.73, "RPBE": -1.0}, "agreement": "The methods agree on the sign. In r²SCAN, PBEsol and RPBE that flux has a lower activation energy along the boundary. They span 0.40 eV, or 40% of the largest."}, "log10_rates": {"about": "The common logarithm of (kT/h) exp(−E/kT), per second, with that migration barrier as E. The prefactor is assumed, and entropies and correlation are left out, so it may be off by a few powers of ten. It's for a defect that is already there.", "at_100_C": {"easiest direction": {"r²SCAN": -17.0, "PBEsol": -14.7, "RPBE": -10.3, "spread": 6.7}, "perfect crystal": {"r²SCAN": -19.9, "PBEsol": -17.5, "RPBE": -18.7, "spread": 2.4}}, "at_400_C": {"easiest direction": {"r²SCAN": -3.4, "PBEsol": -2.1, "RPBE": 0.3, "spread": 3.7}, "perfect crystal": {"r²SCAN": -5.0, "PBEsol": -3.7, "RPBE": -4.4, "spread": 1.3}}}}, "structures": {"of": "Mo in place of Si, with one Si vacancy, at the boundary, relaxed in r²SCAN", "cell_A": [[5.7128, -6.3158, 0.0], [5.7128, 6.3158, 0.0], [0.0, 0.0, 23.3645]], "boundary_at_z_A": 11.68, "symbols": "Ni Ni Ni Ni Ni Ni Ni Ni Ni Si Si Si Si Si Si Si Si Si Si Si Si Ni Ni Ni Ni Ni Ni Ni Ni Ni Ni Ni Ni Ni Ni Ni Ni Ni Ni Ni Ni Ni Ni Ni Ni Ni Ni Ni Ni Ni Ni Ni Ni Ni Si Si Si Si Si Si Si Si Si Si Si Si Si Si Si Si Si Si Si Si Si Si Si Si Si Si Si Si Si Si Si Si Si Si Si Si Si Si Si Si Si Si Si Si Si Si Si Si Si Si Si Si Si Si Si Si Si Si Si Si Si Si Si Si Si Si Si Si Si Si Mo", "lowest_form_A": [[1.74, 0.5, 0.0], [1.96, 3.96, 1.94], [1.96, 3.96, 21.42], [5.55, 0.5, 0.0], [5.77, 3.96, 1.94], [5.77, 3.96, 21.42], [9.36, 0.5, 0.0], [9.58, 3.96, 1.94], [9.58, 3.96, 21.42], [1.29, 2.95, 0.0], [3.23, 4.45, 0.0], [5.58, 6.23, 1.33], [5.58, 6.23, 22.03], [5.1, 2.95, 0.0], [7.04, 4.45, 0.0], [9.38, 6.23, 1.33], [9.38, 6.23, 22.03], [8.91, 2.95, 0.0], [10.85, 4.45, 0.0], [13.19, 6.23, 1.33], [13.19, 6.23, 22.03], [3.79, 1.08, 3.36], [3.81, 4.59, 5.15], [1.9, 1.71, 6.57], [1.9, 5.2, 8.37], [3.82, 2.3, 9.8], [3.71, 5.64, 11.68], [3.82, 2.3, 13.56], [1.9, 5.2, 15.0], [1.9, 1.71, 16.79], [3.8, 4.59, 18.21], [3.79, 1.08, 20.01], [7.6, 1.08, 3.37], [7.61, 4.6, 5.16], [5.7, 1.72, 6.56], [5.69, 5.23, 8.37], [7.68, 2.33, 9.68], [7.53, 5.59, 11.68], [7.67, 2.33, 13.69], [5.69, 5.23, 15.0], [5.69, 1.72, 16.81], [7.61, 4.59, 18.2], [7.6, 1.08, 20.0], [11.41, 1.08, 3.37], [11.43, 4.6, 5.16], [9.52, 1.71, 6.58], [9.52, 5.22, 8.34], [11.36, 2.35, 9.78], [11.45, 5.86, 11.68], [11.36, 2.35, 13.59], [9.52, 5.22, 15.02], [9.51, 1.71, 16.78], [11.43, 4.6, 18.2], [11.4, 1.08, 20.0], [1.86, 1.62, 2.1], [3.84, 3.44, 3.07], [1.9, 5.12, 3.87], [1.89, 0.53, 4.59], [3.79, 2.28, 5.37], [1.91, 4.02, 6.36], [3.8, 5.76, 7.14], [3.8, 1.17, 7.86], [1.89, 2.85, 8.69], [3.8, 4.61, 9.62], [-0.05, 0.09, 10.44], [3.0, 3.34, 11.68], [-0.05, 0.08, 12.93], [3.8, 4.61, 13.74], [1.89, 2.85, 14.67], [3.8, 1.17, 15.51], [3.8, 5.76, 16.23], [1.91, 4.01, 17.0], [3.79, 2.28, 17.99], [1.89, 0.53, 18.77], [1.9, 5.12, 19.49], [3.84, 3.43, 20.29], [1.86, 1.62, 21.27], [5.68, 1.62, 2.1], [7.64, 3.44, 3.08], [5.71, 5.12, 3.87], [5.7, 0.53, 4.59], [7.61, 2.28, 5.38], [5.7, 4.03, 6.36], [7.6, 5.77, 7.15], [7.6, 1.15, 7.8], [5.71, 2.87, 8.67], [7.6, 4.64, 9.58], [3.71, 0.03, 10.42], [5.22, 1.86, 11.68], [3.71, 0.04, 12.95], [7.6, 4.64, 13.78], [5.7, 2.86, 14.7], [7.6, 1.14, 15.56], [7.6, 5.77, 16.22], [5.7, 4.03, 17.0], [7.6, 2.28, 17.99], [5.7, 0.53, 18.78], [5.71, 5.12, 19.49], [7.64, 3.44, 20.29], [5.67, 1.62, 21.27], [9.48, 1.62, 2.1], [11.45, 3.44, 3.08], [9.52, 5.12, 3.88], [9.51, 0.53, 4.6], [11.42, 2.28, 5.38], [9.52, 4.02, 6.34], [11.43, 5.77, 7.14], [11.43, 1.18, 7.85], [9.53, 2.9, 8.66], [11.4, 4.72, 9.63], [7.63, 0.16, 10.4], [7.36, 3.22, 11.68], [11.96, 3.42, 11.68], [7.63, 0.16, 12.97], [11.4, 4.71, 13.74], [9.53, 2.91, 14.7], [11.43, 1.18, 15.51], [11.43, 5.77, 16.22], [9.52, 4.02, 17.02], [11.42, 2.28, 17.98], [9.51, 0.53, 18.77], [9.51, 5.12, 19.49], [11.46, 3.43, 20.29], [9.48, 1.62, 21.27], [-1.8, 1.81, 11.68]], "top_of_the_easiest_route_A": [[1.74, 0.5, 0.0], [1.96, 3.96, 1.94], [1.96, 3.96, 21.42], [5.55, 0.5, 0.0], [5.77, 3.96, 1.94], [5.77, 3.96, 21.42], [9.36, 0.5, 0.0], [9.58, 3.96, 1.94], [9.58, 3.96, 21.42], [1.29, 2.95, 0.0], [3.23, 4.45, 0.0], [5.58, 6.23, 1.33], [5.58, 6.23, 22.03], [5.1, 2.95, 0.0], [7.04, 4.45, 0.0], [9.38, 6.23, 1.33], [9.38, 6.23, 22.03], [8.91, 2.95, 0.0], [10.85, 4.45, 0.0], [13.19, 6.23, 1.33], [13.19, 6.23, 22.03], [3.83, 1.1, 3.39], [3.82, 4.6, 5.14], [1.97, 1.77, 6.62], [1.96, 5.36, 8.44], [3.92, 2.34, 9.84], [3.75, 5.76, 11.73], [3.79, 2.32, 13.58], [1.82, 5.14, 15.01], [1.82, 1.7, 16.76], [3.76, 4.57, 18.22], [3.75, 1.08, 19.99], [7.61, 1.1, 3.32], [7.64, 4.63, 5.15], [5.81, 1.77, 6.63], [5.74, 5.18, 8.37], [8.78, 2.98, 10.0], [7.48, 5.65, 11.74], [7.52, 2.27, 13.61], [5.65, 5.19, 15.06], [5.65, 1.68, 16.81], [7.57, 4.57, 18.24], [7.57, 1.07, 20.01], [11.44, 1.09, 3.35], [11.48, 4.64, 5.14], [9.57, 1.68, 6.46], [9.56, 5.22, 8.39], [11.39, 2.38, 9.77], [11.24, 5.67, 11.84], [11.21, 2.3, 13.52], [9.42, 5.19, 15.09], [9.44, 1.68, 16.78], [11.38, 4.57, 18.22], [11.38, 1.08, 19.99], [1.9, 1.63, 2.1], [3.84, 3.44, 3.08], [1.93, 5.14, 3.86], [1.93, 0.58, 4.61], [3.87, 2.31, 5.41], [1.94, 4.1, 6.42], [3.83, 5.77, 7.15], [3.88, 1.21, 7.88], [1.96, 2.97, 8.76], [-0.02, 0.08, 10.42], [3.08, 3.44, 11.69], [-0.06, 0.04, 13.0], [3.77, 4.66, 13.77], [1.79, 2.81, 14.62], [3.73, 1.15, 15.52], [3.73, 5.73, 16.24], [1.85, 3.99, 17.02], [3.73, 2.27, 17.97], [1.85, 0.52, 18.76], [1.86, 5.11, 19.49], [3.82, 3.42, 20.3], [1.84, 1.62, 21.27], [5.68, 1.63, 2.09], [7.65, 3.45, 3.07], [5.73, 5.14, 3.87], [5.76, 0.58, 4.63], [7.65, 2.29, 5.34], [5.73, 4.05, 6.34], [7.67, 5.8, 7.14], [7.78, 1.37, 8.17], [5.85, 2.83, 8.75], [7.59, 4.86, 9.6], [3.7, 0.06, 10.45], [5.06, 1.69, 11.78], [7.36, 3.41, 11.68], [3.61, 0.01, 13.03], [7.54, 4.6, 13.83], [5.64, 2.85, 14.74], [7.53, 1.1, 15.51], [7.53, 5.76, 16.28], [5.66, 3.99, 17.05], [7.55, 2.26, 18.0], [5.67, 0.51, 18.78], [5.66, 5.12, 19.5], [7.63, 3.42, 20.31], [5.64, 1.62, 21.26], [9.51, 1.63, 2.09], [11.47, 3.45, 3.07], [9.55, 5.15, 3.85], [9.52, 0.53, 4.53], [11.5, 2.3, 5.34], [9.57, 4.11, 6.24], [11.51, 5.82, 7.16], [11.51, 1.14, 7.83], [9.89, 2.93, 8.24], [11.51, 4.88, 9.72], [9.53, -1.6, 9.67], [9.86, 1.74, 11.62], [12.05, 3.4, 11.7], [7.53, -0.04, 12.99], [11.28, 4.61, 13.82], [9.4, 2.86, 14.71], [11.33, 1.15, 15.49], [11.36, 5.74, 16.24], [9.46, 3.99, 17.06], [11.35, 2.27, 17.98], [9.47, 0.51, 18.77], [9.48, 5.12, 19.5], [11.44, 3.42, 20.3], [9.46, 1.62, 21.27], [1.58, 7.47, 10.86]]}, "notes_on_the_results": {"doubts": ["For Mo in place of Si, with one Si vacancy, in the perfect crystal: the final single point at its lowest form is magnetic, which lowers it by 0.06 eV in r²SCAN, and it wasn't relaxed in that state."]}, "run_times": ["search for forms and paths on the learned potential PET-MAD (125 atoms): 4,901 s on 16 vCPUs (Intel Xeon).", "r²SCAN relaxations of forms, paths and saddles in the DFT code, 16 runs (125 atoms): 13 to 222 s each on one H100.", "force constants on the learned potential PET-MAD, from which DFT's optimiser starts, 13 runs (125 atoms): 35 to 265 s each on 8 vCPUs (AMD EPYC, Intel Xeon).", "search for forms and paths on the learned potential PET-MAD, 17 runs (95 to 125 atoms): 2 to 841 s each on 8 vCPUs (AMD EPYC, Intel Xeon).", "r²SCAN single point, with a search for lower electronic states, in the DFT code, 12 runs (125 atoms): 31 to 49 s each on one H100.", "PBEsol stresses of the perfect crystal, for its lattice, in the DFT code (3 atoms): 6 s on 16 vCPUs (AMD EPYC).", "PBEsol single point, with a search for lower electronic states, in the DFT code, 8 runs (95 to 126 atoms): 207 to 577 s each on 8 vCPUs (AMD EPYC, AMD EPYC 9755).", "RPBE stresses of the perfect crystal, for its lattice, in the DFT code (3 atoms): 6 s on 16 vCPUs (AMD EPYC).", "RPBE single point, with a search for lower electronic states, in the DFT code, 8 runs (95 to 126 atoms): 197 to 857 s each on 8 vCPUs (AMD EPYC, AMD EPYC 9755).", "r²SCAN single point, with a search for lower electronic states, in the DFT code (126 atoms): 26 s on one H200.", "r²SCAN relaxations of forms, paths and saddles in the DFT code, 4 runs (95 atoms): 199 to 271 s each on 8 vCPUs (AMD EPYC 9755).", "r²SCAN single point, with a search for lower electronic states, in the DFT code, 5 runs (95 to 96 atoms): 488 to 741 s each on 8 vCPUs (AMD EPYC, AMD EPYC 9755)."]}